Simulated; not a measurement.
{"formula": "CaZn8", "space_group": "I4/mmm", "property": "Bader charges", "method": {"name": "r²SCAN, with Bader's analysis of the density", "program": "our DFT code", "known_error": "In our tests on over 100 crystals, our DFT code's and VASP's mean charges of an element differed by 0.01 e in the median, and by about 0.3 e at most, in perchlorates, where our DFT code's match a calculation with all the electrons."}, "notes": ["Sites are numbered by element in the order of the structure's list, and are given only where an element's atoms differ by 0.05 e or more.", "A Bader charge is not an oxidation state: in a salt it's usually smaller, and in an alloy it also counts how the atoms share the space.", "Our own script averages the atoms' charges, and gives any maximum of the density on a bond between two like atoms of a non-metal or metalloid to those atoms.", "Electrons between the atoms, as in an electride, count as an atom's unless the density has a maximum there."], "values": {"mean_charges_e": {"Ca": 1.26, "Zn": -0.16}, "charges_of_unlike_sites_e": {"Zn1": -0.23, "Zn2": -0.08}, "mean_basin_volumes_Å3": {"Ca": 12.8, "Zn": 16.7}}, "structure": {"cell": {"a": 8.498, "c": 4.052}, "sites": [["Ca", "2a", 0, 0, 0], ["Zn", "8h", 0.3173, 0.3173, 0], ["Zn", "8i", 0.3472, 0, 0]], "relaxed_in": "r²SCAN", "starting_structure": "a guess, made by putting other elements into a known structure and scaling its cell"}, "ground_state": {"method": "r²SCAN", "program": "our DFT code", "energy_above_hull_meV_per_atom": 190, "magnetic_order": "none"}, "run_times": {"this_property": ["Our DFT code, r²SCAN single point with Bader charges (9 atoms, 648 k-points): 21 s on 4 vCPUs (AMD EPYC)."]}}